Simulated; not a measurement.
{"formula": "La4Ga2Ge5", "space_group": "P2/m", "property": "orbital make-up of the electronic states", "method": {"name": "r²SCAN, with Löwdin's projections of the states", "program": "our DFT code", "known_error": "In our tests on 61 crystals, our DFT code and VASP agreed within 0.05 eV on a centre and 1 point on a share nine times in ten, but another choice of orbitals often changes a share by 10 to 60% of itself, and typically moves a centre by 0.1 eV, or by 0.3 for an early metal's d and 0.7 for a metal's p."}, "notes": ["Our DFT code projects the states on free atoms' orbitals, made orthogonal by Löwdin's method, and our own script averages over energy, so counts and shares are approximate.", "A shell's centre is the mean energy of the middle 80% of its filled states, over all its element's atoms, and its marks are the means around their 10% and 90% points. Its count includes its share of the bonds, so a formally empty shell has one too.", "Energies are from the Fermi level, and states are counted down to −12 eV, or −17 for La 5d, Ga 4s, Ga 4p, Ge 4s and Ge 4p. A shell may have gaps between its marks, so its centre is a mean and needn't be a level. Weight in a distant band can pull a mark far out, and the centre too.", "Densities of states are of both spins, and are converged to about 5%, except beside narrow peaks and in dips. Those at the Fermi level are averaged over about 0.1 eV, so beside a steep edge they take in its tail.", "The rest of the states lies in shells that aren't named, such as most elements' outer s, or in no orbital, as between the atoms. Most metals' empty p shells aren't projected on, so their neighbours' counts and shares take in part of that weight.", "The d shell of La is wide enough to take in part of the neighbours' states, so its weight in the filled states and at the Fermi level can be too high.", "The f shell of La is empty in the free atom, so its count is mixed in from other states, and its weight in the filled states and at the Fermi level depends much on the projection."], "structure": {"cell": {"a": 7.225, "b": 4.499, "c": 8.29, "beta": 91.55}, "sites": [["La", "2m", 0.2436, 0, 0.3717], ["La", "2m", 0.2645, 0, 0.8694], ["Ga", "2n", 0.4131, 0.5, 0.6246], ["Ge", "1b", 0, 0.5, 0], ["Ge", "2n", 0.0666, 0.5, 0.646], ["Ge", "2n", 0.3925, 0.5, 0.1195]], "relaxed_in": "r²SCAN", "starting_structure": "a guess, made by putting other elements into a known structure and scaling its cell"}, "values": {"filled_shells": {"La 5d": {"electrons_per_atom": 2.1, "centre_eV": -2.09, "lower_mark_eV": -7.6, "upper_mark_eV": -0.3}, "La 4f": {"electrons_per_atom": 0.1, "centre_eV": -1.57, "lower_mark_eV": -5.4, "upper_mark_eV": -0.2}, "Ga 4s": {"electrons_per_atom": 1.0, "centre_eV": -6.85, "lower_mark_eV": -9.6, "upper_mark_eV": -3.7}, "Ga 4p": {"electrons_per_atom": 2.1, "centre_eV": -2.83, "lower_mark_eV": -8.2, "upper_mark_eV": -0.7}, "Ge 4s": {"electrons_per_atom": 1.4, "centre_eV": -8.23, "lower_mark_eV": -10.1, "upper_mark_eV": -4.0}, "Ge 4p": {"electrons_per_atom": 2.7, "centre_eV": -2.45, "lower_mark_eV": -6.5, "upper_mark_eV": -0.9}}, "states_at_the_fermi_level_per_eV_per_atom": 0.34, "mean_states_per_eV_per_atom_in_ranges_from_the_fermi_level": {"−1.5 to 0 eV": 0.61, "−0.3 to 0 eV": 0.48, "0 to 0.3 eV": 0.32, "0 to 1.5 eV": 0.48}, "shares_at_the_fermi_level_percent": {"La 5d": 54, "Ge 4p": 23, "Ga 4p": 8, "La 4f": 7, "Ge 4s": 3, "Ga 4s": 1, "the rest": 4}, "states_at_the_fermi_level_per_eV_per_atom_of_its_element": {"La 5d": 0.51, "La 4f": 0.063, "Ga 4s": 0.013, "Ga 4p": 0.15, "Ge 4s": 0.026, "Ge 4p": 0.17}}, "ground_state": {"method": "r²SCAN", "program": "our DFT code", "energy_above_hull_meV_per_atom": 35, "magnetic_order": "none"}, "notes_on_the_results": {"notes": ["Within 1.5 eV of the Fermi level the density of states, per eV and atom and averaged over about 0.1 eV, is highest (1.12) at −1.40 eV. It stays above half of that from −2.18 to −0.83 eV, which reaches beyond those 1.5 eV. Within 1.5 eV of the Fermi level it is lowest (0.28) at +0.30 eV."]}, "run_times": {"this_property": ["Our DFT code, r²SCAN single point with density of states (11 atoms, 200 k-points, 1,080-point k-mesh for the density of states): 40 s on 16 vCPUs (AMD EPYC)."]}}